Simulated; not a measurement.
{"series": "Diffusion of the Al vacancy, at charge -3, along grain boundaries of Al2O3 (corundum)", "what_changes": "the boundary", "about": "These values are gathered from the members' own records, and the series may have further members that aren't given here. A pair of members is compared in the methods that have both. The methods disagree on it if two put it in opposite orders, each by more than any stated margin, and it's otherwise too close to tell if one is within that margin. Signs are counted likewise. A percentage is null where the mean size is within the margin. Agreement between methods doesn't show that they're right.", "quantities": [{"quantity": "migration barrier in the easiest direction, in eV", "methods_and_checks": ["r²SCAN forms and saddles in the DFT code, from a learned potential's search, with the other methods as single points on those structures, scaled to their own lattices. They're at 0 K, with one defect in a small periodic cell. Each migration barrier counts from the lowest state in its own cell, so a boundary that binds the mover can have a higher one than the crystal and still carry more. A migration barrier leaves out the cost of forming the defect. A charged cell has no correction for its images. No antisites were sought. DD-PBE0 is a dielectric-dependent hybrid, whose share of exact exchange, 0.322, is one over r²SCAN's electronic permittivity of the host. This sort missed its lab check, of migration barriers in oxides. The mean error of r²SCAN was 2.69 eV for 6 measured activation energies, none in HfO₂ (75% of their size, with all of ours too low). Differences between movers in one oxide were off by 2.33 eV, or 166% of their measured size. A measured one can include the cost of forming the defect, which a migration barrier doesn't."], "members": [{"member": "(01-12) twin boundary", "r²SCAN": 0.85, "HSE06": 0.86, "DD-PBE0": 0.87, "PBEsol": 0.79}, {"member": "(10-14) twin boundary", "note": "For the Al vacancy, at the boundary: the two grains differ in potential, which draws its charge to one side, and which a real boundary's space charge would partly screen.", "r²SCAN": 1.73, "HSE06": 1.73, "DD-PBE0": 1.77, "PBEsol": 1.66}], "agreement": {"margin": 0.05, "all methods": {"on_each_member's_sign": {"agree": 2, "disagree": 0}, "on_each_pair's_order": {"agree": 1, "disagree": 0}}, "HSE06 against r²SCAN": {"on_each_member's_sign": {"agree": 2, "disagree": 0}, "on_each_pair's_order": {"agree": 1, "disagree": 0}, "mean_difference": 0.005, "mean_absolute_difference_as_percent_of_the_mean_size": 0.4, "mean_absolute_difference_in_changes_between_members_as_percent_of_their_mean_size": 1.1}, "DD-PBE0 against r²SCAN": {"on_each_member's_sign": {"agree": 2, "disagree": 0}, "on_each_pair's_order": {"agree": 1, "disagree": 0}, "mean_difference": 0.03, "mean_absolute_difference_as_percent_of_the_mean_size": 2.3, "mean_absolute_difference_in_changes_between_members_as_percent_of_their_mean_size": 2.3}, "PBEsol against r²SCAN": {"on_each_member's_sign": {"agree": 2, "disagree": 0}, "on_each_pair's_order": {"agree": 1, "disagree": 0}, "mean_difference": -0.065, "mean_absolute_difference_as_percent_of_the_mean_size": 5.0, "mean_absolute_difference_in_changes_between_members_as_percent_of_their_mean_size": 1.1}}}, {"quantity": "migration barrier in the easiest direction less the perfect crystal's, in eV", "methods_and_checks": ["r²SCAN forms and saddles in the DFT code, from a learned potential's search, with the other methods as single points on those structures, scaled to their own lattices. They're at 0 K, with one defect in a small periodic cell. Each migration barrier counts from the lowest state in its own cell, so a boundary that binds the mover can have a higher one than the crystal and still carry more. A migration barrier leaves out the cost of forming the defect. A charged cell has no correction for its images. No antisites were sought. DD-PBE0 is a dielectric-dependent hybrid, whose share of exact exchange, 0.322, is one over r²SCAN's electronic permittivity of the host. This sort missed its lab check, of migration barriers in oxides. The mean error of r²SCAN was 2.69 eV for 6 measured activation energies, none in HfO₂ (75% of their size, with all of ours too low). Differences between movers in one oxide were off by 2.33 eV, or 166% of their measured size. A measured one can include the cost of forming the defect, which a migration barrier doesn't."], "members": [{"member": "(01-12) twin boundary", "r²SCAN": -1.35, "HSE06": -1.34, "DD-PBE0": -1.37, "PBEsol": -1.33}, {"member": "(10-14) twin boundary", "note": "For the Al vacancy, at the boundary: the two grains differ in potential, which draws its charge to one side, and which a real boundary's space charge would partly screen.", "r²SCAN": -0.47, "HSE06": -0.46, "DD-PBE0": -0.47, "PBEsol": -0.46}], "agreement": {"margin": 0.05, "all methods": {"on_each_member's_sign": {"agree": 2, "disagree": 0}, "on_each_pair's_order": {"agree": 1, "disagree": 0}}, "HSE06 against r²SCAN": {"on_each_member's_sign": {"agree": 2, "disagree": 0}, "on_each_pair's_order": {"agree": 1, "disagree": 0}, "mean_difference": 0.01, "mean_absolute_difference_as_percent_of_the_mean_size": 1.1, "mean_absolute_difference_in_changes_between_members_as_percent_of_their_mean_size": 0.0}, "DD-PBE0 against r²SCAN": {"on_each_member's_sign": {"agree": 2, "disagree": 0}, "on_each_pair's_order": {"agree": 1, "disagree": 0}, "mean_difference": -0.01, "mean_absolute_difference_as_percent_of_the_mean_size": 1.1, "mean_absolute_difference_in_changes_between_members_as_percent_of_their_mean_size": 2.3}, "PBEsol against r²SCAN": {"on_each_member's_sign": {"agree": 2, "disagree": 0}, "on_each_pair's_order": {"agree": 1, "disagree": 0}, "mean_difference": 0.015, "mean_absolute_difference_as_percent_of_the_mean_size": 1.6, "mean_absolute_difference_in_changes_between_members_as_percent_of_their_mean_size": 1.1}}}]}